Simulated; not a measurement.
{"series": "Wet etching by HF₂⁻, with 3 further water molecules: Si(GeH₃)–GeH₃, with H or OH on the centre", "what_changes": "the number of OH groups on the centre", "about": "These values are gathered from the members' own records, and the series may have further members that aren't given here. A pair of members is compared in the methods that have both. The methods disagree on it if two put it in opposite orders, each by more than any stated margin, and it's otherwise too close to tell if one is within that margin. Signs are counted likewise. A percentage is null where the mean size is within the margin. Agreement between methods doesn't show that they're right.", "quantities": [{"quantity": "the free-energy barrier at 25 °C, in kJ/mol, as the largest rise from the separate reactants, their complex or an intermediate", "methods_and_checks": ["Each cluster is a free molecule, whose name gives the bond that breaks after a dash, or as atoms 1 and 2 of its SMILES, and one step's rate isn't a film's etch rate. The functionals' values are def2-TZVPD single points by PySCF 2.15.1, in SMD water unless another continuum is named, on B3LYP-D4's structures, which a learned potential proposed, and with B3LYP-D4's vibrations. Any CCSD(T) is Psi4 1.11's DLPNO, with MP2's correction to the basis limit and ωB97M-V's solvation. The separate reactants are the cluster alone, and the etchant with its waters, each at 1 mol/L but for water, which is pure. Every method's barrier is along the path whose top is the lowest found by ωB97M-V, though it may start from a minimum beside that path, and every method's highest free energy is on that same path, which needn't be the lowest by the other methods. These calculations missed their check against measurements. ωB97M-V's barriers are 13 kJ/mol (17%) off on average for molecules in water, and order 49 of 53 clearly different pairs rightly, but its differences are about as far off as the measured ones are large. Against films' etch rates it's 27 kJ/mol (30%) off for Si, Ge and their compounds, and 44 (54%) too low for metals' oxides. It orders only 24 of 35 clear pairs of films rightly, and wrongly makes nitride faster than silica in dilute HF, and Ge slower than Si in H₂O₂."], "members": [{"member": "SiH₂(GeH₃)–GeH₃", "note": "Associative. Its record lists a doubt.", "ωB97M-V": 85.2, "PBE0-D3(BJ)": 94.1, "r²SCAN-D4": 85.0, "LC-ωPBE-D3(BJ)": 111.0, "CCSD(T)": 102.3, "ωB97M-V in C-PCM": 84.2}, {"member": "SiH(GeH₃)(OH)–GeH₃", "note": "Associative. Its record lists a doubt.", "ωB97M-V": 56.8, "PBE0-D3(BJ)": 65.9, "r²SCAN-D4": 51.2, "LC-ωPBE-D3(BJ)": 85.0, "ωB97M-V in C-PCM": 56.3}, {"member": "Si(GeH₃)(OH)₂–GeH₃", "note": "Associative.", "ωB97M-V": 60.7, "PBE0-D3(BJ)": 62.8, "r²SCAN-D4": 54.0, "LC-ωPBE-D3(BJ)": 71.0, "CCSD(T)": 72.2, "ωB97M-V in C-PCM": 54.7}], "agreement": {"margin": 4.0, "all methods": {"on_each_member's_sign": {"agree": 3, "disagree": 0}, "on_each_pair's_order": {"agree": 2, "disagree": 0, "too_close_to_tell": 1}}, "PBE0-D3(BJ) against ωB97M-V": {"on_each_member's_sign": {"agree": 3, "disagree": 0}, "on_each_pair's_order": {"agree": 2, "disagree": 0, "too_close_to_tell": 1}, "mean_difference": 6.7, "mean_absolute_difference_as_percent_of_the_mean_size": 9.9, "mean_absolute_difference_in_changes_between_members_as_percent_of_their_mean_size": 24.6}, "r²SCAN-D4 against ωB97M-V": {"on_each_member's_sign": {"agree": 3, "disagree": 0}, "on_each_pair's_order": {"agree": 2, "disagree": 0, "too_close_to_tell": 1}, "mean_difference": -4.17, "mean_absolute_difference_as_percent_of_the_mean_size": 6.2, "mean_absolute_difference_in_changes_between_members_as_percent_of_their_mean_size": 22.9}, "LC-ωPBE-D3(BJ) against ωB97M-V": {"on_each_member's_sign": {"agree": 3, "disagree": 0}, "on_each_pair's_order": {"agree": 2, "disagree": 0, "too_close_to_tell": 1}, "mean_difference": 21.4, "mean_absolute_difference_as_percent_of_the_mean_size": 31.7, "mean_absolute_difference_in_changes_between_members_as_percent_of_their_mean_size": 63.0}, "ωB97M-V in C-PCM against ωB97M-V": {"on_each_member's_sign": {"agree": 3, "disagree": 0}, "on_each_pair's_order": {"agree": 2, "disagree": 0, "too_close_to_tell": 1}, "mean_difference": -2.5, "mean_absolute_difference_as_percent_of_the_mean_size": 3.7, "mean_absolute_difference_in_changes_between_members_as_percent_of_their_mean_size": 19.4}, "CCSD(T) against ωB97M-V": {"on_each_member's_sign": {"agree": 2, "disagree": 0}, "on_each_pair's_order": {"agree": 1, "disagree": 0}, "mean_difference": 14.3, "mean_absolute_difference_as_percent_of_the_mean_size": 19.6, "mean_absolute_difference_in_changes_between_members_as_percent_of_their_mean_size": 22.9}}}, {"quantity": "the path's highest free energy above the separate reactants at 25 °C, in kJ/mol", "methods_and_checks": ["Each cluster is a free molecule, whose name gives the bond that breaks after a dash, or as atoms 1 and 2 of its SMILES, and one step's rate isn't a film's etch rate. The functionals' values are def2-TZVPD single points by PySCF 2.15.1, in SMD water unless another continuum is named, on B3LYP-D4's structures, which a learned potential proposed, and with B3LYP-D4's vibrations. Any CCSD(T) is Psi4 1.11's DLPNO, with MP2's correction to the basis limit and ωB97M-V's solvation. The separate reactants are the cluster alone, and the etchant with its waters, each at 1 mol/L but for water, which is pure. Every method's barrier is along the path whose top is the lowest found by ωB97M-V, though it may start from a minimum beside that path, and every method's highest free energy is on that same path, which needn't be the lowest by the other methods. These calculations missed their check against measurements. ωB97M-V's barriers are 13 kJ/mol (17%) off on average for molecules in water, and order 49 of 53 clearly different pairs rightly, but its differences are about as far off as the measured ones are large. Against films' etch rates it's 27 kJ/mol (30%) off for Si, Ge and their compounds, and 44 (54%) too low for metals' oxides. It orders only 24 of 35 clear pairs of films rightly, and wrongly makes nitride faster than silica in dilute HF, and Ge slower than Si in H₂O₂."], "members": [{"member": "SiH₂(GeH₃)–GeH₃", "ωB97M-V": 85.2, "PBE0-D3(BJ)": 94.1, "r²SCAN-D4": 85.0, "LC-ωPBE-D3(BJ)": 111.0, "CCSD(T)": 102.3, "ωB97M-V in C-PCM": 84.2}, {"member": "SiH(GeH₃)(OH)–GeH₃", "ωB97M-V": 56.8, "PBE0-D3(BJ)": 65.9, "r²SCAN-D4": 51.2, "LC-ωPBE-D3(BJ)": 85.0, "ωB97M-V in C-PCM": 56.3}, {"member": "Si(GeH₃)(OH)₂–GeH₃", "ωB97M-V": 60.7, "PBE0-D3(BJ)": 62.8, "r²SCAN-D4": 54.0, "LC-ωPBE-D3(BJ)": 71.0, "CCSD(T)": 72.2, "ωB97M-V in C-PCM": 54.7}], "agreement": {"margin": 4.0, "all methods": {"on_each_member's_sign": {"agree": 3, "disagree": 0}, "on_each_pair's_order": {"agree": 2, "disagree": 0, "too_close_to_tell": 1}}, "PBE0-D3(BJ) against ωB97M-V": {"on_each_member's_sign": {"agree": 3, "disagree": 0}, "on_each_pair's_order": {"agree": 2, "disagree": 0, "too_close_to_tell": 1}, "mean_difference": 6.7, "mean_absolute_difference_as_percent_of_the_mean_size": 9.9, "mean_absolute_difference_in_changes_between_members_as_percent_of_their_mean_size": 24.6}, "r²SCAN-D4 against ωB97M-V": {"on_each_member's_sign": {"agree": 3, "disagree": 0}, "on_each_pair's_order": {"agree": 2, "disagree": 0, "too_close_to_tell": 1}, "mean_difference": -4.17, "mean_absolute_difference_as_percent_of_the_mean_size": 6.2, "mean_absolute_difference_in_changes_between_members_as_percent_of_their_mean_size": 22.9}, "LC-ωPBE-D3(BJ) against ωB97M-V": {"on_each_member's_sign": {"agree": 3, "disagree": 0}, "on_each_pair's_order": {"agree": 2, "disagree": 0, "too_close_to_tell": 1}, "mean_difference": 21.4, "mean_absolute_difference_as_percent_of_the_mean_size": 31.7, "mean_absolute_difference_in_changes_between_members_as_percent_of_their_mean_size": 63.0}, "ωB97M-V in C-PCM against ωB97M-V": {"on_each_member's_sign": {"agree": 3, "disagree": 0}, "on_each_pair's_order": {"agree": 2, "disagree": 0, "too_close_to_tell": 1}, "mean_difference": -2.5, "mean_absolute_difference_as_percent_of_the_mean_size": 3.7, "mean_absolute_difference_in_changes_between_members_as_percent_of_their_mean_size": 19.4}, "CCSD(T) against ωB97M-V": {"on_each_member's_sign": {"agree": 2, "disagree": 0}, "on_each_pair's_order": {"agree": 1, "disagree": 0}, "mean_difference": 14.3, "mean_absolute_difference_as_percent_of_the_mean_size": 19.6, "mean_absolute_difference_in_changes_between_members_as_percent_of_their_mean_size": 22.9}}}]}